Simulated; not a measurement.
{"material": "Cc Cu₂SiSe₃(010) on P-3m1 SrMg₂Sb₂(0001)", "family": "junctions of semiconductors and insulators", "design": {"substrate": "SrMg2Sb2", "film": "Cu2SiSe3", "fit": 1}, "method": "One abrupt interface between two stoichiometric slabs in vacuum, at 0 K, with the film strained to the substrate. Indices are on the axes of each space group's standard setting. Each crystal was relaxed beforehand in r²SCAN+rVV10 in VASP. The learned potential PET-MAD ranked its faces and endings, and with D3 chose the arrangement, and but for magnetic metals and some other magnets set the film's thinning and inner displacements and each slab's far face, which DFT holds as they are. r²SCAN+rVV10 in our DFT code (PAW, 480 eV, dipole correction) relaxed up to 6 Å on each side of the interface, and the same atoms of each slab alone, for up to three pairs of endings. The values are those of the pair with the highest work of separation less the cost of its two cuts, which is the potential's less what the bare slabs gain in DFT. Band edges are those of the unstrained bulk crystals in HSE06, plus any spin–orbit shift from r²SCAN in VASP, lined up by the atoms' potentials in each slab's middle, and followed to the interface along any field there.", "check_against_measurements": {"summary": "The valence offsets were compared with published measurements on 103 pairs, whatever face was measured, and the conduction offsets on 40, many of them derived from measured gaps. They were 0.91 and 0.93 eV off (root mean square). Half of the valence offsets were within 0.38 eV, but 19 missed by over 1 eV, and the worst by 3.9 eV. Sorted afterwards, those with a face that is said to be made neutral by a partly filled plane, or with a warning of a field, did no better than predicting no change, and those with a gap of over 6 eV were about 1.2 eV off. The work and the dipole are unchecked. About a fifth of the library was added after this comparison: most of its magnets, ordered alloys and semimetals, every crystal of over 24 atoms, and those with Pr, Nd or a noble gas.", "properties": {"valence offset": {"bar": "missed, with a mean error in a change of 0.92 eV, against a bar of 0.35 and 1.76 for predicting no change", "least_change_taken_as_resolved": "0.95 eV"}, "conduction offset": {"bar": "missed, with a mean error in a change of 0.70 eV, against a bar of 0.35 and 1.42 for predicting no change", "least_change_taken_as_resolved": "0.95 eV"}}}, "known_limit": "Our DFT code often warns that a k-mesh, which is shifted off Γ, lacks the crystal's symmetry. For 107 bulk crystals with that warning, the HSE06 gaps were within 0.1 eV of VASP's. Its effect on the slabs is untested.", "warnings": ["Nothing tests how far the two crystals would react in time, or whether this interface could be grown. Other faces, endings or oxygen contents can give very different values."], "substrate": {"formula": "SrMg2Sb2", "space_group": "P-3m1", "lattice_lengths_A": [4.714, 4.714, 7.824], "face": "(0001)", "cells_in_the_ending": 1, "outer_planes_before_relaxing": "Mg, Sb at 0.9 Å, Sr at 2.9 Å", "on_the_relaxed_bare_face": "each element's outermost atom lies at a depth of 0.0 Å for Mg, 0.6 Å for Sb and 2.7 Å for Sr", "hse06_gap_eV": 1.29, "r2scan_rvv10_gap_without_spin_orbit_coupling_eV": 1.3, "spin_orbit_coupling_included": true, "bare_ionisation_energy_eV": 4.08, "bare_electron_affinity_eV": 2.78}, "film": {"formula": "Cu2SiSe3", "space_group": "Cc", "lattice_lengths_A": [6.653, 11.686, 6.659], "face": "(010)", "cells_in_the_ending": 1, "outer_planes_before_relaxing": "CuSiSe₂, Cu₂Se₂ at 2.0 Å", "on_the_relaxed_bare_face": "each element's outermost atom lies at a depth of 0.0 Å for Se, 0.8 Å for Cu and 0.8 Å for Si", "note": "The lattice lengths are the unstrained crystal's, and the bare levels the strained film's.", "hse06_gap_eV": 1.41, "r2scan_rvv10_gap_without_spin_orbit_coupling_eV": 0.71, "spin_orbit_coupling_included": true, "bare_ionisation_energy_eV": 5.54, "bare_electron_affinity_eV": 4.12}, "fit": "3 cells of Cu₂SiSe₃(010) on 7 of SrMg₂Sb₂(0001), with [101] along [1-100], in 134.7 Å² and 249 atoms; the film is strained by +4.9% and +1.8% in the plane and −1.9% along its normal", "values": {"valence_offset_eV": -0.05, "conduction_offset_eV": 0.07, "work_of_separation_J_per_m2": 0.75, "shortest_distance_across_A": 2.51, "interface_dipole_eV": 1.41, "alignment": "between types I and II, as the two valence edges are nearly level"}, "standard_errors": {}, "definitions": {"valence_offset_eV": "The film's valence edge less the substrate's.", "conduction_offset_eV": "The film's conduction edge less the substrate's.", "work_of_separation_J_per_m2": "The energy to part the interface into two relaxed slabs, with the film still strained.", "shortest_distance_across_A": "The shortest distance between an atom of the substrate and one of the film.", "interface_dipole_eV": "How far joining raises the film's levels against the substrate's, from where a common vacuum level puts them."}, "search": ["the learned potential PET-MAD, with D3's dispersion, relaxed 32 placings, and has a work of separation of 0.82 J/m² for this one", "SrMg₂Sb₂ ends, before relaxing and in one cell of its face, in Mg, Sb at 0.9 Å, Sr at 2.9 Å", "Cu₂SiSe₃ ends, before relaxing and in one cell of its face, in CuSiSe₂, Cu₂Se₂ at 2.0 Å"], "other_endings": [], "bonding": "shortest distance across 2.51 Å (Se–Mg, the film's atom first); contacts within 1.17 times their covalent radii and 0.7 Å of both atoms' shortest: Se–Mg 5.9 per nm² at 2.51–2.93 Å, Si–Sb 2.2 per nm² at 2.60–2.79 Å, Cu–Sb 1.5 per nm² at 2.62–2.69 Å, Cu–Mg 3.0 per nm² at 2.90–3.06 Å", "structure": {"cell_A": [[0.0, 8.164, 0.0], [-16.498, -4.082, 0.0], [0.0, 0.0, 57.6]], "symbols": "Mg Sb Sr Sb Mg Mg Sb Sr Sb Mg Mg Sb Sr Sb Mg Mg Sb Sr Sb Mg Mg Sb Sr Sb Mg Mg Sb Sr Sb Mg Mg Sb Sr Sb Mg Mg Sb Sr Sb Mg Mg Sb Sr Sb Mg Mg Sb Sr Sb Mg Mg Sb Sr Sb Mg Mg Sb Sr Sb Mg Mg Sb Sr Sb Mg Mg Sb Sr Sb Mg Mg Sb Sr Sb Mg Mg Sb Sr Sb Mg Mg Sb Sr Sb Mg Mg Sb Sr Sb Mg Mg Sb Sr Sb Mg Mg Sb Sr Sb Mg Mg Sb Sr Sb Mg Se Se Si Cu Se Cu Cu Se Cu Si Se Se Se Se Si Cu Se Cu Cu Se Cu Si Se Se Se Se Si Cu Se Cu Cu Se Cu Si Se Se Se Se Si Cu Se Cu Cu Se Cu Si Se Se Se Se Si Cu Se Cu Cu Se Cu Si Se Se Se Se Si Cu Se Cu Cu Se Cu Si Se Se Se Se Si Cu Se Cu Cu Se Cu Si Se Se Se Se Si Cu Se Cu Cu Se Cu Si Se Se Se Se Si Cu Se Cu Cu Se Cu Si Se Se Se Se Si Cu Se Cu Cu Se Cu Si Se Se Se Se Si Cu Se Cu Cu Se Cu Si Se Se Se Se Si Cu Se Cu Cu Se Cu Si Se Se", "substrate_atoms": 105, "positions_from_the_learned_potential_A": [[-11.79, 1.36, 6.66], [-14.14, 2.72, 7.22], [-14.14, 0.0, 9.32], [-11.78, 1.36, 11.31], [-14.14, 2.72, 12.21], [-11.78, 1.36, 14.21], [-14.14, 2.72, 15.11], [-14.14, 0.0, 17.12], [-11.78, 1.36, 19.14], [-14.14, 2.72, 20.04], [-11.78, 1.36, 22.04], [-14.14, 2.72, 22.94], [-14.08, 0.01, 24.94], [-11.74, 1.25, 27.16], [-14.03, 2.87, 27.6], [-7.07, 1.36, 6.66], [-9.43, 2.72, 7.22], [-9.42, 0.0, 9.32], [-7.07, 1.36, 11.31], [-9.43, 2.72, 12.21], [-7.07, 1.36, 14.21], [-9.43, 2.72, 15.11], [-9.43, -0.0, 17.12], [-7.07, 1.36, 19.14], [-9.43, 2.72, 20.04], [-7.07, 1.36, 22.04], [-9.43, 2.72, 22.94], [-9.49, -0.05, 24.98], [-6.76, 1.28, 27.37], [-9.26, 2.63, 27.74], [-9.43, 5.45, 6.66], [-11.79, -1.36, 7.22], [-11.78, 4.08, 9.32], [-9.43, 5.44, 11.31], [-11.78, -1.36, 12.21], [-9.43, 5.44, 14.21], [-11.78, -1.36, 15.11], [-11.78, 4.08, 17.12], [-9.43, 5.44, 19.14], [-11.78, -1.36, 20.04], [-9.43, 5.44, 22.04], [-11.78, -1.36, 22.94], [-11.81, 4.0, 24.88], [-9.68, 5.36, 26.9], [-12.75, -1.09, 28.48], [-2.36, 1.36, 6.66], [-4.72, 2.72, 7.22], [-4.71, 0.0, 9.32], [-2.36, 1.36, 11.31], [-4.71, 2.72, 12.21], [-2.36, 1.36, 14.21], [-4.71, 2.72, 15.11], [-4.71, -0.0, 17.12], [-2.36, 1.36, 19.14], [-4.71, 2.72, 20.04], [-2.36, 1.36, 22.04], [-4.71, 2.72, 22.94], [-4.69, 0.03, 24.91], [-2.22, 1.41, 26.64], [-4.36, 2.89, 27.47], [-4.72, 5.45, 6.66], [-7.07, -1.36, 7.22], [-7.07, 4.08, 9.32], [-4.71, 5.44, 11.31], [-7.07, -1.36, 12.21], [-4.71, 5.44, 14.21], [-7.07, -1.36, 15.11], [-7.07, 4.08, 17.12], [-4.71, 5.44, 19.14], [-7.07, -1.36, 20.04], [-4.71, 5.44, 22.04], [-7.07, -1.36, 22.94], [-7.08, 4.05, 25.0], [-4.89, 5.54, 26.89], [-7.32, -1.49, 27.97], [-14.14, -2.72, 6.66], [-0.0, 2.72, 7.22], [-16.5, -4.08, 9.32], [-14.14, -2.72, 11.31], [-0.0, 2.72, 12.21], [-14.14, -2.72, 14.21], [-0.0, 2.72, 15.11], [0.0, 0.0, 17.12], [-14.14, -2.72, 19.14], [-0.0, 2.72, 20.04], [-14.14, -2.72, 22.04], [-0.0, 2.72, 22.94], [-16.47, -4.07, 24.88], [-14.08, -2.7, 26.62], [-16.39, -1.49, 27.66], [-0.0, 5.45, 6.66], [-2.36, 6.81, 7.22], [-2.35, 4.08, 9.32], [-0.0, 5.44, 11.31], [-2.36, 6.8, 12.21], [-0.0, 5.44, 14.21], [-2.36, 6.8, 15.11], [-2.36, 4.08, 17.12], [-0.0, 5.44, 19.14], [-2.36, 6.8, 20.04], [-0.0, 5.44, 22.04], [-2.36, 6.8, 22.94], [-2.37, 4.13, 24.89], [-0.18, 5.5, 27.15], [-2.66, 7.1, 27.81], [-6.6, 1.11, 50.94], [-6.57, 5.48, 50.8], [-7.52, -0.77, 50.15], [-7.38, 3.25, 50.09], [-9.41, -0.78, 48.96], [-5.28, 1.27, 48.92], [-10.7, 1.29, 48.81], [-3.84, -0.74, 48.74], [-8.03, -0.58, 47.01], [-8.0, 3.2, 46.93], [-6.62, 1.38, 46.91], [-6.7, 5.28, 46.87], [-3.93, -0.83, 45.05], [-9.34, -0.67, 44.98], [-10.73, 1.15, 45.0], [-5.23, 1.4, 44.97], [-6.59, 5.38, 43.18], [-7.91, 3.35, 43.15], [-7.91, -0.73, 43.04], [-6.59, 1.3, 43.01], [-10.73, 1.4, 41.22], [-5.23, 1.15, 41.19], [-3.84, -0.67, 41.21], [-9.44, -0.83, 41.14], [-6.68, 1.21, 39.32], [-6.59, 5.45, 39.25], [-7.98, -0.89, 39.27], [-7.98, 3.44, 39.24], [-9.34, -0.74, 37.45], [-5.16, 1.31, 37.42], [-10.66, 1.31, 37.31], [-3.84, -0.74, 37.28], [-7.98, -0.64, 35.49], [-7.98, 3.19, 35.47], [-6.59, 1.37, 35.48], [-6.69, 5.29, 35.42], [-3.97, -0.82, 33.64], [-9.52, -0.77, 33.64], [-10.69, 1.16, 33.56], [-5.26, 1.5, 33.53], [-6.53, 5.37, 31.71], [-7.71, 3.32, 31.97], [-7.87, -0.84, 31.94], [-6.69, 1.2, 31.69], [-10.83, 0.96, 29.6], [-5.43, 1.25, 29.8], [-4.01, -0.6, 29.98], [-9.08, -0.8, 29.88], [-1.1, 5.19, 50.94], [-1.07, 1.4, 50.8], [-2.02, 3.31, 50.15], [-1.88, 7.33, 50.09], [-3.91, 3.3, 48.96], [-16.28, 1.27, 48.92], [-5.2, 5.38, 48.81], [-14.84, -0.74, 48.74], [-2.53, 3.5, 47.01], [-2.5, 7.28, 46.93], [-1.12, 5.46, 46.91], [-1.2, 1.2, 46.87], [-14.93, -0.83, 45.05], [-3.84, 3.41, 44.98], [-5.23, 5.23, 45.0], [-16.22, 1.4, 44.97], [-1.09, 1.3, 43.18], [-2.41, 7.43, 43.15], [-2.41, 3.35, 43.04], [-1.09, 5.38, 43.01], [-5.23, 5.48, 41.22], [-16.23, 1.15, 41.19], [-14.84, -0.67, 41.21], [-3.94, 3.25, 41.14], [-1.18, 5.29, 39.32], [-1.1, 1.37, 39.25], [-2.48, 3.19, 39.27], [-2.48, 7.52, 39.24], [-3.84, 3.34, 37.45], [-16.16, 1.31, 37.42], [-5.16, 5.39, 37.31], [-14.84, -0.74, 37.28], [-2.48, 3.44, 35.49], [-2.48, 7.27, 35.47], [-1.09, 5.45, 35.48], [-1.19, 1.21, 35.42], [-14.93, -0.83, 33.61], [-3.84, 3.42, 33.58], [-5.22, 5.24, 33.55], [-0.13, 5.97, 33.35], [-1.14, 1.31, 31.8], [-2.39, 7.43, 31.82], [-2.42, 3.31, 31.67], [-1.27, 5.36, 31.36], [-5.15, 5.39, 29.57], [-16.19, 1.36, 29.69], [-14.96, -0.62, 29.92], [-4.11, 3.13, 29.96], [-12.1, -2.97, 50.94], [-12.07, 1.4, 50.8], [-13.02, 3.31, 50.15], [-12.88, -0.83, 50.09], [-14.91, 3.3, 48.96], [-10.78, 5.35, 48.92], [-16.2, -2.79, 48.81], [-9.34, 3.34, 48.74], [-13.53, 3.5, 47.01], [-13.5, -0.88, 46.93], [-12.11, -2.7, 46.91], [-12.2, 1.2, 46.87], [-9.43, 3.25, 45.05], [-14.84, 3.41, 44.98], [-16.23, -2.93, 45.0], [-10.73, 5.48, 44.97], [-12.09, 1.3, 43.18], [-13.41, -0.73, 43.15], [-13.41, 3.35, 43.04], [-12.09, -2.78, 43.01], [-16.23, -2.68, 41.22], [-10.73, 5.23, 41.19], [-9.34, 3.41, 41.21], [-14.94, 3.25, 41.14], [-12.18, -2.87, 39.32], [-12.09, 1.37, 39.25], [-13.48, 3.19, 39.27], [-13.48, -0.64, 39.24], [-14.84, 3.34, 37.45], [-10.66, 5.39, 37.42], [-16.16, -2.77, 37.31], [-9.34, 3.34, 37.28], [-13.48, 3.44, 35.49], [-13.48, -0.89, 35.47], [-12.09, -2.71, 35.48], [-12.19, 1.21, 35.42], [-9.46, 3.22, 33.67], [-14.84, 3.46, 33.54], [-16.2, -2.88, 33.57], [-11.44, -2.2, 33.15], [-12.01, 1.35, 31.7], [-13.25, -0.73, 31.88], [-13.16, 3.48, 31.75], [-12.12, -2.67, 30.85], [-15.87, -2.85, 30.25], [-10.11, 5.36, 29.49], [-9.31, 3.36, 30.15], [-14.83, 3.19, 29.98]], "relaxed_positions_A": [[-11.79, 1.36, 6.66], [-14.14, 2.72, 7.22], [-14.14, 0.0, 9.32], [-11.78, 1.36, 11.31], [-14.14, 2.72, 12.21], [-11.78, 1.36, 14.21], [-14.14, 2.72, 15.11], [-14.14, 0.0, 17.12], [-11.78, 1.36, 19.14], [-14.14, 2.72, 20.04], [-11.78, 1.36, 22.04], [-14.14, 2.72, 22.94], [-14.09, 0.01, 24.94], [-11.74, 1.25, 27.17], [-14.03, 2.88, 27.63], [-7.07, 1.36, 6.66], [-9.43, 2.72, 7.22], [-9.42, 0.0, 9.32], [-7.07, 1.36, 11.31], [-9.43, 2.72, 12.21], [-7.07, 1.36, 14.21], [-9.43, 2.72, 15.11], [-9.43, 0.0, 17.12], [-7.07, 1.36, 19.14], [-9.43, 2.72, 20.04], [-7.07, 1.36, 22.04], [-9.43, 2.72, 22.94], [-9.49, -0.05, 24.98], [-6.75, 1.29, 27.4], [-9.25, 2.64, 27.76], [-9.43, 5.45, 6.66], [-11.79, -1.36, 7.22], [-11.78, 4.08, 9.32], [-9.43, 5.44, 11.31], [-11.78, -1.36, 12.21], [-9.43, 5.44, 14.21], [-11.78, -1.36, 15.11], [-11.78, 4.08, 17.12], [-9.43, 5.44, 19.14], [-11.78, -1.36, 20.04], [-9.43, 5.44, 22.04], [-11.78, -1.36, 22.94], [-11.81, 4.02, 24.89], [-9.65, 5.36, 26.91], [-12.74, -1.1, 28.51], [-2.36, 1.36, 6.66], [-4.72, 2.72, 7.22], [-4.71, 0.0, 9.32], [-2.36, 1.36, 11.31], [-4.71, 2.72, 12.21], [-2.36, 1.36, 14.21], [-4.71, 2.72, 15.11], [-4.71, 0.0, 17.12], [-2.36, 1.36, 19.14], [-4.71, 2.72, 20.04], [-2.36, 1.36, 22.04], [-4.71, 2.72, 22.94], [-4.7, 0.03, 24.92], [-2.22, 1.4, 26.67], [-4.35, 2.9, 27.52], [-4.72, 5.45, 6.66], [-7.07, -1.36, 7.22], [-7.07, 4.08, 9.32], [-4.71, 5.44, 11.31], [-7.07, -1.36, 12.21], [-4.71, 5.44, 14.21], [-7.07, -1.36, 15.11], [-7.07, 4.08, 17.12], [-4.71, 5.44, 19.14], [-7.07, -1.36, 20.04], [-4.71, 5.44, 22.04], [-7.07, -1.36, 22.94], [-7.07, 4.06, 24.98], [-4.9, 5.53, 26.88], [-7.29, -1.49, 28.03], [-14.14, -2.72, 6.66], [-0.0, 2.72, 7.22], [-16.5, -4.08, 9.32], [-14.14, -2.72, 11.31], [0.0, 2.72, 12.21], [-14.14, -2.72, 14.21], [0.0, 2.72, 15.11], [0.0, 0.0, 17.12], [-14.14, -2.72, 19.14], [0.0, 2.72, 20.04], [-14.14, -2.72, 22.04], [0.0, 2.72, 22.94], [-16.47, -4.07, 24.88], [-14.08, -2.7, 26.65], [-16.4, -1.5, 27.69], [-0.0, 5.45, 6.66], [-2.36, 6.81, 7.22], [-2.35, 4.08, 9.32], [0.0, 5.44, 11.31], [-2.36, 6.8, 12.21], [0.0, 5.44, 14.21], [-2.36, 6.8, 15.11], [-2.36, 4.08, 17.12], [0.0, 5.44, 19.14], [-2.36, 6.8, 20.04], [0.0, 5.44, 22.04], [-2.36, 6.8, 22.94], [-2.37, 4.12, 24.89], [-0.19, 5.49, 27.16], [-2.67, 7.08, 27.83], [-6.61, 1.13, 50.97], [-6.58, 5.51, 50.84], [-7.53, -0.75, 50.19], [-7.38, 3.27, 50.12], [-9.42, -0.76, 48.99], [-5.29, 1.29, 48.95], [-10.7, 1.31, 48.84], [-3.85, -0.72, 48.77], [-8.04, -0.56, 47.05], [-8.01, 3.22, 46.97], [-6.62, 1.4, 46.94], [-6.7, 5.3, 46.9], [-3.94, -0.81, 45.08], [-9.35, -0.65, 45.01], [-10.74, 1.17, 45.03], [-5.23, 1.42, 45.0], [-6.59, 5.4, 43.21], [-7.92, 3.37, 43.18], [-7.92, -0.71, 43.07], [-6.59, 1.32, 43.04], [-10.74, 1.42, 41.25], [-5.24, 1.17, 41.23], [-3.85, -0.65, 41.24], [-9.44, -0.81, 41.18], [-6.69, 1.23, 39.35], [-6.6, 5.47, 39.29], [-7.99, -0.87, 39.3], [-7.98, 3.46, 39.27], [-9.34, -0.72, 37.48], [-5.17, 1.33, 37.45], [-10.67, 1.33, 37.34], [-3.84, -0.72, 37.31], [-7.99, -0.62, 35.52], [-7.99, 3.21, 35.5], [-6.6, 1.39, 35.51], [-6.7, 5.31, 35.45], [-3.96, -0.81, 33.66], [-9.5, -0.76, 33.67], [-10.69, 1.16, 33.59], [-5.22, 1.46, 33.57], [-6.55, 5.37, 31.71], [-7.73, 3.32, 31.95], [-7.88, -0.82, 31.94], [-6.67, 1.21, 31.72], [-10.83, 1.02, 29.62], [-5.4, 1.27, 29.84], [-4.02, -0.6, 30.0], [-9.09, -0.78, 29.9], [-1.11, 5.21, 50.97], [-1.08, 1.42, 50.84], [-2.03, 3.33, 50.19], [-1.89, 7.35, 50.12], [-3.92, 3.32, 48.99], [-16.29, 1.29, 48.95], [-5.2, 5.4, 48.84], [-14.85, -0.72, 48.77], [-2.54, 3.52, 47.05], [-2.51, 7.3, 46.97], [-1.12, 5.48, 46.94], [-1.2, 1.22, 46.9], [-14.94, -0.81, 45.08], [-3.85, 3.43, 45.01], [-5.24, 5.25, 45.03], [-16.23, 1.42, 45.0], [-1.09, 1.32, 43.21], [-2.42, 7.45, 43.18], [-2.42, 3.37, 43.07], [-1.09, 5.4, 43.04], [-5.24, 5.51, 41.25], [-16.24, 1.17, 41.23], [-14.85, -0.65, 41.24], [-3.95, 3.27, 41.18], [-1.19, 5.31, 39.35], [-1.1, 1.39, 39.29], [-2.49, 3.21, 39.3], [-2.48, 7.54, 39.27], [-3.84, 3.36, 37.48], [-16.17, 1.33, 37.45], [-5.17, 5.41, 37.34], [-14.84, -0.72, 37.31], [-2.49, 3.46, 35.52], [-2.49, 7.29, 35.5], [-1.1, 5.47, 35.51], [-1.2, 1.23, 35.45], [-14.94, -0.83, 33.64], [-3.85, 3.43, 33.61], [-5.23, 5.24, 33.56], [-0.1, 5.95, 33.38], [-1.13, 1.31, 31.82], [-2.41, 7.45, 31.8], [-2.4, 3.32, 31.71], [-1.26, 5.38, 31.4], [-5.19, 5.37, 29.54], [-16.2, 1.38, 29.71], [-14.96, -0.6, 29.95], [-4.09, 3.15, 30.0], [-12.11, -2.95, 50.97], [-12.08, 1.42, 50.84], [-13.03, 3.33, 50.19], [-12.88, -0.81, 50.12], [-14.92, 3.32, 48.99], [-10.79, 5.37, 48.95], [-16.2, -2.77, 48.84], [-9.35, 3.36, 48.77], [-13.54, 3.52, 47.05], [-13.51, -0.86, 46.97], [-12.12, -2.68, 46.94], [-12.2, 1.22, 46.9], [-9.44, 3.27, 45.08], [-14.85, 3.43, 45.01], [-16.24, -2.91, 45.03], [-10.73, 5.5, 45.0], [-12.09, 1.32, 43.21], [-13.42, -0.71, 43.18], [-13.41, 3.37, 43.07], [-12.09, -2.76, 43.04], [-16.24, -2.66, 41.25], [-10.74, 5.25, 41.23], [-9.35, 3.43, 41.24], [-14.94, 3.27, 41.18], [-12.19, -2.85, 39.35], [-12.1, 1.39, 39.29], [-13.49, 3.21, 39.3], [-13.48, -0.62, 39.27], [-14.84, 3.36, 37.48], [-10.67, 5.41, 37.45], [-16.16, -2.75, 37.34], [-9.34, 3.36, 37.31], [-13.49, 3.46, 35.52], [-13.49, -0.87, 35.5], [-12.1, -2.69, 35.51], [-12.19, 1.23, 35.45], [-9.47, 3.22, 33.69], [-14.82, 3.46, 33.56], [-16.2, -2.89, 33.6], [-11.42, -2.2, 33.18], [-12.02, 1.34, 31.73], [-13.28, -0.72, 31.86], [-13.16, 3.46, 31.75], [-12.11, -2.68, 30.9], [-15.86, -2.83, 30.29], [-10.12, 5.37, 29.5], [-9.34, 3.35, 30.18], [-14.84, 3.21, 30.0]], "largest_force_eV_per_A": 0.026}, "run_times": ["structure search with the learned potential PET-MAD and D3 (249 atoms): 395 s on 16 vCPUs (AMD EPYC).", "r²SCAN+rVV10 potentials and edges of a bulk crystal in our DFT code, 2 runs (5 to 12 atoms): 6 to 14 s each on 16 vCPUs (AMD EPYC).", "HSE06 band edges of a bulk crystal in our DFT code, 2 runs (5 to 12 atoms): 12 to 31 s each on 16 vCPUs (AMD EPYC).", "r²SCAN+rVV10 relaxation of a slab in our DFT code, 3 runs (105 to 249 atoms): 162 to 1,543 s each on 16 vCPUs (Intel Xeon).", "r²SCAN+rVV10 single point of a slab in our DFT code (249 atoms): 618 s on 60 vCPUs (Intel Xeon).", "r²SCAN+rVV10 single point of a slab in our DFT code, 2 runs (105 to 144 atoms): 397 to 612 s each on 16 vCPUs (Intel Xeon)."]}